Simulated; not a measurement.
{"formula": "Y3Mg2Au3Cd", "space_group": "Amm2", "property": "Bader charges", "method": {"name": "r²SCAN, with Bader's analysis of the density", "program": "our DFT code", "known_error": "In our tests on over 100 crystals, our DFT code's and VASP's mean charges of an element differed by 0.01 e in the median, and by about 0.3 e at most, in perchlorates, where our DFT code's match a calculation with all the electrons."}, "notes": ["Sites are numbered by element in the order of the structure's list, and are given only where an element's atoms differ by 0.05 e or more.", "A Bader charge is not an oxidation state: in a salt it's usually smaller, and in an alloy it also counts how the atoms share the space.", "Our own script averages the atoms' charges, and gives any maximum of the density on a bond between two like atoms of a non-metal or metalloid to those atoms.", "Electrons between the atoms, as in an electride, count as an atom's unless the density has a maximum there.", "The values leave out spin–orbit coupling."], "values": {"mean_charges_e": {"Y": 1.69, "Mg": 1.43, "Au": -2.51, "Cd": -0.42}, "charges_of_unlike_sites_e": {"Au1": -2.59, "Au2": -2.47}, "mean_basin_volumes_Å3": {"Y": 16.8, "Mg": 7.5, "Au": 37.7, "Cd": 24.4}}, "structure": {"cell": {"a": 4.043, "b": 13.127, "c": 7.651}, "sites": [["Y", "2a", 0, 0, 0], ["Y", "4d", 0, 0.2005, 0.3742], ["Mg", "4e", 0.5, 0.1236, 0.7064], ["Au", "2a", 0, 0, 0.598], ["Au", "4e", 0.5, 0.1709, 0.0748], ["Cd", "2b", 0.5, 0, 0.3308]], "relaxed_in": "r²SCAN", "starting_structure": "a guess, made by putting other elements into another crystal's structure, and relaxing or resizing it with learned potentials"}, "ground_state": {"method": "r²SCAN", "program": "our DFT code", "energy_above_hull_meV_per_atom": 0, "magnetic_order": "none"}, "run_times": {"this_property": ["Our DFT code, r²SCAN single point with Bader charges (9 atoms, 480 k-points): 40 s on 4 vCPUs (Intel Xeon)."]}}